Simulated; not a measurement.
{"formula": "Ca5Si3", "space_group": "I4/mcm", "property": "orbital make-up of the electronic states", "method": {"name": "r²SCAN, with Löwdin's projections of the states", "program": "our DFT code", "known_error": "In our tests on 61 crystals, our DFT code and VASP agreed within 0.05 eV on a centre and 1 point on a share nine times in ten, but another choice of orbitals often changes a share by 10 to 60% of itself, and typically moves a centre by 0.1 eV, or by 0.3 for an early metal's d and 0.7 for a metal's p."}, "notes": ["Our DFT code projects the states on free atoms' orbitals, made orthogonal by Löwdin's method, and our own script averages over energy, so counts and shares are approximate.", "A shell's centre is the mean energy of the middle 80% of its filled states, over all its element's atoms, and its marks are the means around their 10% and 90% points. Its count includes its share of the bonds, so a formally empty shell has one too.", "Energies are from the Fermi level, and states are counted down to −17 eV. A shell may have gaps between its marks, so its centre is a mean and needn't be a level. Weight in a distant band can pull a mark far out, and the centre too.", "Densities of states are of both spins, and are converged to about 5%, except beside narrow peaks and in dips. Those at the Fermi level are averaged over about 0.1 eV, so beside a steep edge they take in its tail.", "The rest of the states lies in shells that aren't named, such as most elements' outer s, or in no orbital, as between the atoms. Most metals' empty p shells aren't projected on, so their neighbours' counts and shares take in part of that weight.", "The empty d shell of Ca is projected on for the shares, and not for the counts.", "The d shell of Ca is wide enough to take in part of the neighbours' states, so its weight at the Fermi level can be too high."], "caution": "Some of these results are doubtful; see the notes after them.", "structure": {"cell": {"a": 7.645, "c": 14.754}, "sites": [["Ca", "4c", 0, 0, 0], ["Ca", "16l", 0.181, 0.681, 0.1391], ["Si", "4a", 0, 0, 0.25], ["Si", "8h", 0.3879, 0.8879, 0]], "relaxed_in": "r²SCAN", "starting_structure": "a guess, made by putting other elements into another crystal's structure, and relaxing or resizing it with learned potentials"}, "values": {"filled_shells": {"Si 3p": {"electrons_per_atom": 4.2, "centre_eV": -1.39, "lower_mark_eV": -3.2, "upper_mark_eV": -0.2}}, "states_at_the_fermi_level_per_eV_per_atom": 0.25, "mean_states_per_eV_per_atom_in_ranges_from_the_fermi_level": {"−1.5 to 0 eV": 0.8, "−0.3 to 0 eV": 0.97, "0 to 0.3 eV": 0.1, "0 to 1.5 eV": 0.31}, "shares_at_the_fermi_level_percent": {"Si 3p": 53, "Ca 3d": 40, "the rest": 6}, "states_at_the_fermi_level_per_eV_per_atom_of_its_element": {"Ca 3d": 0.16, "Si 3p": 0.35}}, "ground_state": {"method": "r²SCAN", "program": "our DFT code", "energy_above_hull_meV_per_atom": 0, "magnetic_order": "none"}, "notes_on_the_results": {"notes": ["Averaged over about 0.1 eV, the curve that gives the ranges' means has 0.570 at its own Fermi level, so the figures at the Fermi level depend much on how the states are smeared and sampled.", "Within 1.5 eV of the Fermi level the density of states, per eV and atom and averaged over about 0.1 eV, is highest (1.17) at −0.10 eV. It stays above half of that from −0.28 to −0.03 eV. Within 1.5 eV of the Fermi level it is lowest (0.099) at +0.15 eV.", "The remaining notes are on the crystal's structure and ground state.", "The crystal's relaxation began in space group P4/ncc with 32 atoms in the primitive cell, and ended within 0.03 Å of the higher symmetry of space group I4/mcm."]}, "run_times": {"this_property": ["Our DFT code, r²SCAN single point with density of states, 2 runs (16 atoms, 6×6×6 k-mesh, 10×10×10 k-mesh for the density of states): 41 to 49 s each on 16 vCPUs (Intel Xeon).", "Of these, the runs added for the analysis of the shells (methods run: r²SCAN) used 11 vCPU-minutes.", "Of these, the runs added for the analysis of the Fermi level (methods run: r²SCAN) used 13 vCPU-minutes.", "A calculation may also rest on runs that weren't added for it."]}}